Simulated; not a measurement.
{"formula": "Rb2HPO4", "space_group": "P2_1", "property": "orbital make-up of the electronic states", "method": {"name": "r²SCAN, with Löwdin's projections of the states", "program": "our DFT code", "known_error": "In our tests on 61 crystals, our DFT code and VASP agreed within 0.05 eV on a centre and 1 point on a share nine times in ten, but another choice of orbitals often changes a share by 10 to 60% of itself, and typically moves a centre by 0.1 eV, or by 0.3 for an early metal's d and 0.7 for a metal's p."}, "notes": ["Our DFT code projects the states on free atoms' orbitals, made orthogonal by Löwdin's method, and our own script averages over energy, so counts and shares are approximate.", "A shell's centre is the mean energy of the middle 80% of its filled states, over all its element's atoms, and its marks are the means around their 10% and 90% points. Its count includes its share of the bonds, so a formally empty shell has one too.", "What a shell has below the lowest energy that is counted, as in the 2s bands of N, O and F, is left out, so its count can be short.", "Energies are from the valence-band top, and states are counted down to −12 eV, or −17 for Rb 4p. A shell may have gaps between its marks, so its centre is a mean and needn't be a level. Weight in a distant band can pull a mark far out, and the centre too.", "The shares of the highest filled and the lowest empty state are means over any states that are degenerate with them. Those within 0.3 eV can differ, since a flatter band nearby can outweigh that state.", "These states are calculated without spin–orbit coupling, which would split Rb 4p.", "The remaining notes are on the crystal's structure and ground state.", "The gap in r²SCAN is typically 20 to 30% too narrow, by our tests."], "caution": "Some of these results are doubtful; see the notes after them.", "values": {"filled_shells": {"Rb 4p": {"electrons_per_atom": 6.0, "centre_eV": -8.96, "lower_mark_eV": -9.3, "upper_mark_eV": -8.5}, "H 1s": {"electrons_per_atom": 0.4, "centre_eV": -7.58, "lower_mark_eV": -9.3, "upper_mark_eV": -4.0}, "P 3p": {"electrons_per_atom": 1.1, "centre_eV": -4.49, "lower_mark_eV": -7.8, "upper_mark_eV": -2.3}, "O 2p": {"electrons_per_atom": 5.1, "centre_eV": -2.35, "lower_mark_eV": -6.2, "upper_mark_eV": -0.2}}, "shares_within_0.3_eV_of_the_valence_band_top_percent": {"O 2p": 98, "the rest": 2}, "shares_within_0.3_eV_of_the_conduction_band_bottom_percent": {"O 2p": 1, "H 1s": 1, "the rest": 97}, "shares_of_the_highest_filled_state_percent": {"O 2p": 99, "the rest": 1}, "shares_of_the_lowest_empty_state_percent": {"H 1s": 1, "the rest": 99}}, "structure": {"cell": {"a": 6.064, "b": 7.989, "c": 6.161, "beta": 117.13}, "sites": [["Rb", "2a", 0.0096, 0, 0.4897], ["Rb", "2a", 0.3612, 0.2766, 0.2296], ["H", "2a", 0.4765, 0.9819, 0.0563], ["P", "2a", 0.3191, 0.7421, 0.1171], ["O", "2a", 0.1339, 0.7606, 0.8498], ["O", "2a", 0.2073, 0.7253, 0.2914], ["O", "2a", 0.477, 0.9175, 0.196], ["O", "2a", 0.4886, 0.1048, 0.846]], "relaxed_in": "r²SCAN", "starting_structure": "a guess, made by putting other elements into another crystal's structure, and relaxing or resizing it with learned potentials"}, "ground_state": {"method": "r²SCAN", "program": "our DFT code", "energy_above_hull_meV_per_atom": 0, "magnetic_order": "none"}, "notes_on_the_results": {"notes": ["The highest energy at which Rb 4p holds most of the states is −8.42 eV, with no empty range between that and the next filled states.", "The rest of the states lies in shells that aren't named, such as most elements' outer s, or in no orbital, as between the atoms. At the conduction-band bottom it is so large that the named shells are a poor description. Most metals' empty p shells aren't projected on, so their neighbours' counts and shares take in part of that weight."]}, "run_times": {"this_property": ["Our DFT code, r²SCAN single point with density of states (16 atoms, 100 k-points, 770-point k-mesh for the density of states): 38 s on 16 vCPUs (AMD EPYC)."]}}